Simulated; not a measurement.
{"formula": "GaAl4P5", "space_group": "Imm2", "property": "lattice thermal conductivity", "of": {"temperature_K": 600}, "method": {"name": "the phonons' Boltzmann equation with three-phonon, four-phonon and isotope scattering, and wave-like tunnelling between branches, on forces from r²SCAN", "program": "The DFT code, phono3py 4.13 and FourPhonon 1.3, with our own scripts for the force constants", "known_error": "In our test of r²SCAN near 300 K on 44 crystals that are bonded in three dimensions, it lay typically 13% above single crystals' measured values and 50% above polycrystals', and one in ten was off by a factor of 2."}, "notes": ["Ga and Al are ordered here on sites with like surroundings, over which a real sample may mix them at random. The conductivity is the ordered model's. Scattering by disorder is left out, so the disordered alloy's may be several times lower, above all where it mixes unlike masses.", "The conductivity is a mean over directions, for the perfect lattice as it is at 0 K, whether or not that survives to this temperature.", "The force constants were fitted to the forces in 142 randomly displaced supercells, with Born charges found by perturbation theory with r²SCAN.", "The strongest bonds set the cubic forces' share, which says little of a loosely held atom.", "The carriers' medians are weighted by the heat that each mode carries, and that of the free path needn't be the product of the other two. These medians follow whichever modes still carry the heat, so more scattering can raise them.", "Branches are counted from the lowest at each wavevector.", "The phonons' mesh has 990 wavevectors, and a listed mode's share of the heat is that of all its equivalent wavevectors together. The modes nearest Γ also stand for the longer waves that the mesh misses, so their shares, and those of the lowest frequencies, depend on the mesh.", "Tunnelling between branches is in the conductivity, and is left out of the shares of the heat and of the medians.", "The grains' walls are taken to scatter every phonon. The values by axis within one grain have the bulk crystal's tunnelling.", "An element's sites are numbered in the order in which the structure lists them.", "Wavevectors q are in the reciprocal axes of the conventional cell. After ≡ comes the shortest equivalent one.", "The remaining notes are on the crystal's structure and ground state.", "The gap in r²SCAN is typically 20 to 30% too narrow, by our tests."], "structure": {"cell": {"a": 3.873, "b": 19.354, "c": 5.471}, "sites": [["Ga", "2a", 0, 0, 0], ["Al", "4d", 0, 0.1998, 0.0002], ["Al", "4d", 0, 0.4002, 0], ["P", "2b", 0, 0.5, 0.7497], ["P", "4d", 0, 0.0999, 0.7497], ["P", "4d", 0, 0.3, 0.7502]], "relaxed_in": "r²SCAN", "starting_structure": "a guess, made by putting other elements into another crystal's structure, and relaxing or resizing it with learned potentials"}, "values": {"conductivity_W_per_m_K": 19, "conductivity_by_axis_W_per_m_K": {"a": 24, "b": 15, "c": 18}, "isotopically_pure_conductivity_W_per_m_K": 19, "conductivity_in_100_nm_grains_W_per_m_K": 9.3, "conductivity_by_axis_within_one_100_nm_grain_W_per_m_K": {"a": 13, "b": 6.4, "c": 8.4}, "frequency_below_which_heat_is_carried_in_100_nm_grains_cm-1": {"50%": 115, "90%": 228}, "percent_of_heat_by_the_lowest_three_branches_in_100_nm_grains": 46, "lattice_thermal_diffusivity_mm2_per_s": 9.9, "isochoric_heat_capacity_MJ_per_m3_K": 1.92, "heat_carriers": {"median_free_path_nm": 130, "median_speed_km_per_s": 3.8, "median_lifetime_ps": 33, "percent_of_heat_capacity_that_carries_half_the_heat": 0.89}, "frequency_below_which_heat_is_carried_cm-1": {"50%": 74, "90%": 187}, "percent_of_heat_by_frequency_cm-1": {"0 to 25": 3, "25 to 50": 25, "50 to 75": 25, "75 to 100": 15, "100 to 125": 7, "125 to 150": 6, "150 to 175": 6, "175 to 200": 4, "200 to 225": 3, "225 to 250": 2, "over 250": 4}, "percent_of_heat_by_branch": {"1": 30, "2": 21, "3": 18, "4": 5, "5": 3, "6": 3, "7 to 30": 20}, "modes_that_carry_the_most_heat": [{"branch": 1, "at": "q = (1/15, 1/3, 1/11)", "equivalent_wavevectors": 8, "frequency_cm-1": 36, "speed_km_per_s": 3.9, "lifetime_ps": 130, "percent_of_heat": 2.6}, {"branch": 3, "at": "q = (0, 0, 1/11)", "equivalent_wavevectors": 2, "frequency_cm-1": 40, "speed_km_per_s": 7.1, "lifetime_ps": 120, "percent_of_heat": 2.3}, {"branch": 3, "at": "q = (1/15, 1/3, 0)", "equivalent_wavevectors": 4, "frequency_cm-1": 57, "speed_km_per_s": 6.8, "lifetime_ps": 66, "percent_of_heat": 2.1}, {"branch": 3, "at": "q = (1/15, 1/3, 1/11)", "equivalent_wavevectors": 8, "frequency_cm-1": 74, "speed_km_per_s": 6.6, "lifetime_ps": 37, "percent_of_heat": 2.0}, {"branch": 3, "at": "q = (1/15, 0, 0)", "equivalent_wavevectors": 2, "frequency_cm-1": 44, "speed_km_per_s": 7.5, "lifetime_ps": 83, "percent_of_heat": 1.9}, {"branch": 3, "at": "q = (0, 1/3, 0)", "equivalent_wavevectors": 2, "frequency_cm-1": 45, "speed_km_per_s": 7.6, "lifetime_ps": 75, "percent_of_heat": 1.8}, {"branch": 1, "at": "q = (1/15, 0, 0)", "equivalent_wavevectors": 2, "frequency_cm-1": 20, "speed_km_per_s": 3.5, "lifetime_ps": 300, "percent_of_heat": 1.5}, {"branch": 1, "at": "q = (0, 0, 1/11)", "equivalent_wavevectors": 2, "frequency_cm-1": 27, "speed_km_per_s": 4.8, "lifetime_ps": 160, "percent_of_heat": 1.5}], "heat_capacity_weighted_anharmonic_linewidth_percent_of_frequency": 0.88, "cubic_forces_at_classical_thermal_displacements_percent_of_harmonic": 22, "four_phonon_percent_of_heat_carrying_phonons_scattering": 11, "tunnelling_percent_of_conductivity": 2}, "ground_state": {"method": "r²SCAN", "program": "dft", "energy_above_hull_meV_per_atom": 2, "magnetic_order": "none"}, "notes_on_the_results": {"notes": ["The conductivity would be 14% higher without four-phonon scattering, and 1% lower in the relaxation-time approximation.", "Our own correction for the longest sound waves, which phono3py's mesh samples poorly, gives 12% of the conductivity.", "Tunnelling isn't calculated again for the mean values without four-phonon scattering, with one isotope of each element and in grains, but is held at 0.32 W/(m K).", "By the fitted force constants, the lowest optical mode at Γ is 97 cm⁻¹, moving the atoms mostly along a, with 44% of its kinetic energy on Ga, 36% on P (22% on P3 and 13% on P1) and 20% on Al (20% on Al1); and the lowest mode of the waves that double the cell, at the zone-boundary point q = (0, 0, 1) ≡ (0, 1, 0), is 55 cm⁻¹, moving the atoms mostly along a, with 44% of its kinetic energy on Ga, 38% on P (18% on P2 and 17% on P1) and 18% on Al (16% on Al2).", "A separate calculation of its harmonic spectrum, by frozen waves, found no imaginary mode at its own wavevectors."]}, "run_times": {"this_property": ["Drawing of randomly displaced supercells: 2 s on 4 vCPUs (AMD EPYC).", "r²SCAN single point, 98 runs: from 6 s (40 atoms, 10 k-points) to 15 s (50 atoms, 18 k-points) on 16 vCPUs (AMD EPYC), summing to 15 min.", "r²SCAN single point, 48 runs: from 12 s (30 atoms, 12 k-points) to 20 s (50 atoms, 5 k-points) on 4 vCPUs (AMD EPYC), summing to 12 min.", "r²SCAN DFPT permittivity and Born charges with their ground state (10 atoms, 80 k-points, further k-points of its own for the field's response): 26 s on 16 vCPUs (AMD EPYC).", "phono3py and FourPhonon, phonon Boltzmann transport with three-phonon scattering and randomly sampled four-phonon processes, after a fit of force constants to given forces (10 atoms, 990 three-phonon q-points): 4.5 min on 16 vCPUs (AMD EPYC).", "Together these used 6.1 vCPU-hours."]}}